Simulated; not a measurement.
{"series": "Adsorption of the compounds M(NMe2)4 on bare hexagonal La₂O₃(0001)", "what_changes": "the central atom M", "about": "These values are gathered from the members' own records, and the series may have further members that aren't given here. A pair of members is compared in the methods that have both. The methods disagree on it if two put it in opposite orders, each by more than any stated margin, and it's otherwise too close to tell if one is within that margin. Signs are counted likewise. A percentage is null where the mean size is within the margin. Agreement between methods doesn't show that they're right.", "quantities": [{"quantity": "adsorption energy, in eV", "methods_and_checks": ["Plane-wave PAW DFT, with one adsorbate in a periodic slab's cell. A learned potential proposed the poses, r²SCAN+rVV10 relaxed the best, and the other functionals took its lowest structure, which they relaxed again on metals and left as it was elsewhere, so another form may be lower in them. Each value is for the lowest structure found in which the adsorbate stays whole, counted from the clean slab and the free adsorbate, and is negative for binding. A member that reacted in every start, or in effect in its lowest structure, is missing. Reactions weren't searched for and no barrier was calculated, so a member with no remark on a lower product may be only metastable too. Members can also differ in their cell, as each one's coverage shows, and unlike surfaces in their slab's thickness and in how fully they're ended."], "members": [{"member": "Ti(NMe2)4", "note": "0.8 per nm²; Ti bonded to the surface's O at 2.00 Å; its class is unchecked against measurements", "r²SCAN+rVV10": -2.05, "rev-vdW-DF2": -1.57, "RPBE-D3": -1.51, "HSE06-D3": -2.45, "ωB97M-V": -2.08}, {"member": "Zr(NMe2)4", "note": "0.8 per nm²; Zr bonded to the surface's O at 2.13 Å; its class is unchecked against measurements", "r²SCAN+rVV10": -2.7, "rev-vdW-DF2": -2.2, "RPBE-D3": -2.13, "HSE06-D3": -3.15, "ωB97M-V": -2.84}, {"member": "Sn(NMe2)4", "note": "0.8 per nm²; N bonded to the surface's La at 2.75 Å; its class is unchecked against measurements", "r²SCAN+rVV10": -2.39, "rev-vdW-DF2": -1.94, "RPBE-D3": -1.87, "HSE06-D3": -2.77, "ωB97M-V": -2.42}, {"member": "Hf(NMe2)4", "note": "0.8 per nm²; Hf bonded to the surface's O at 2.11 Å; its class is unchecked against measurements", "r²SCAN+rVV10": -2.66, "rev-vdW-DF2": -2.14, "RPBE-D3": -2.04, "HSE06-D3": -3.09, "ωB97M-V": -2.8}], "agreement": {"margin": 0.05, "all methods": {"on_each_member's_sign": {"agree": 4, "disagree": 0}, "on_each_pair's_order": {"agree": 5, "disagree": 0, "too_close_to_tell": 1}}, "rev-vdW-DF2 against r²SCAN+rVV10": {"on_each_member's_sign": {"agree": 4, "disagree": 0}, "on_each_pair's_order": {"agree": 5, "disagree": 0, "too_close_to_tell": 1}, "mean_difference": 0.487, "mean_absolute_difference_as_percent_of_the_mean_size": 19.9, "mean_absolute_difference_in_changes_between_members_as_percent_of_their_mean_size": 10.4}, "RPBE-D3 against r²SCAN+rVV10": {"on_each_member's_sign": {"agree": 4, "disagree": 0}, "on_each_pair's_order": {"agree": 5, "disagree": 0, "too_close_to_tell": 1}, "mean_difference": 0.562, "mean_absolute_difference_as_percent_of_the_mean_size": 23.0, "mean_absolute_difference_in_changes_between_members_as_percent_of_their_mean_size": 14.9}, "HSE06-D3 against r²SCAN+rVV10": {"on_each_member's_sign": {"agree": 4, "disagree": 0}, "on_each_pair's_order": {"agree": 5, "disagree": 0, "too_close_to_tell": 1}, "mean_difference": -0.415, "mean_absolute_difference_as_percent_of_the_mean_size": 16.9, "mean_absolute_difference_in_changes_between_members_as_percent_of_their_mean_size": 10.8}, "ωB97M-V against r²SCAN+rVV10": {"on_each_member's_sign": {"agree": 4, "disagree": 0}, "on_each_pair's_order": {"agree": 5, "disagree": 0, "too_close_to_tell": 1}, "mean_difference": -0.085, "mean_absolute_difference_as_percent_of_the_mean_size": 3.5, "mean_absolute_difference_in_changes_between_members_as_percent_of_their_mean_size": 19.8}}}]}